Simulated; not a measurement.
{"material": "F-43m GaP(100) on P4₂/nmc ZrO₂(100)", "family": "junctions of semiconductors and insulators", "design": {"substrate": "ZrO2 P4_2/nmc", "film": "GaP", "fit": 1}, "method": "One abrupt interface between two stoichiometric slabs in vacuum, at 0 K, with the film strained to the substrate. Each crystal was relaxed beforehand in r²SCAN+rVV10 in VASP. The learned potential PET-MAD ranked its faces and endings, and with D3 chose the arrangement, and but for a ferromagnet set the film's thinning and inner displacements and each slab's far face, which DFT holds as they are. r²SCAN+rVV10 in our DFT code (PAW, 480 eV, dipole correction) relaxed up to 6 Å on each side of the interface, and the same atoms of each slab alone, for up to three pairs of endings. The values are those of the pair with the highest work of separation less what its two cuts cost in the potential. Band edges are those of the unstrained bulk crystals in HSE06, plus any spin–orbit shift from r²SCAN in VASP, lined up by the atoms' potentials in each slab's middle, and followed to the interface along any field there.", "check_against_measurements": {"summary": "The valence offsets were compared with published measurements on 103 pairs, whatever face was measured, and the conduction offsets on 40, many of them derived from measured gaps. They were 0.91 and 0.93 eV off (root mean square). Half of the valence offsets were within 0.38 eV, but 19 missed by over 1 eV, and the worst by 3.9 eV. Sorted afterwards, those with a face that is said to be made neutral by a partly filled plane, or with a warning of a field, did no better than predicting no change, and those with a gap of over 6 eV were about 1.2 eV off. The work and the dipole are unchecked. About a fifth of the library was added after this comparison: most of its magnets, ordered alloys and semimetals, every crystal of over 24 atoms, and those with Pr, Nd or a noble gas.", "properties": {"valence offset": {"bar": "missed, with a mean error in a change of 0.92 eV, against a bar of 0.35 and 1.76 for predicting no change", "least_change_taken_as_resolved": "0.95 eV"}, "conduction offset": {"bar": "missed, with a mean error in a change of 0.70 eV, against a bar of 0.35 and 1.42 for predicting no change", "least_change_taken_as_resolved": "0.95 eV"}}}, "known_limit": "Where a line on other endings gives only their values, their warnings weren't printed. Such an ending may have a field, charge in its bands, next to no gap or rearranged atoms, as about half of those in a test of junctions did. Our DFT code often warns that a k-mesh, which is shifted off Γ, lacks the crystal's symmetry. For 107 bulk crystals with that warning, the HSE06 gaps were within 0.1 eV of VASP's. Its effect on the slabs is untested.", "warnings": ["GaP's bare levels, and so the dipole, are those of its partly filled plane, and may be far from a real surface's.", "Nothing tests whether the two crystals would react, or whether this interface could be grown. Other faces, endings or oxygen contents can give very different values."], "substrate": {"formula": "ZrO2", "space_group": "P4_2/nmc", "lattice_lengths_A": [3.596, 3.596, 5.201], "face": "(100)", "cells_in_the_ending": 1, "outer_planes_before_relaxing": "ZrO₂, ZrO₂ at 1.8 Å", "hse06_gap_eV": 5.69, "spin_orbit_coupling_included": true, "bare_ionisation_energy_eV": 7.11, "bare_electron_affinity_eV": 1.42}, "film": {"formula": "GaP", "space_group": "F-43m", "lattice_lengths_A": [5.434, 5.434, 5.434], "face": "(100)", "cells_in_the_ending": 2, "outer_planes_before_relaxing": "Ga, P₂ at 1.4 Å, Ga₂ at 2.7 Å", "hse06_gap_eV": 2.21, "spin_orbit_coupling_included": true, "bare_ionisation_energy_eV": 5.15, "bare_electron_affinity_eV": 2.94}, "fit": "4 cells of GaP(100) on 3 of ZrO₂(100), with [010] along [001], in 56.1 Å² and 155 atoms; the film is strained by −0.8% and −4.3% in the plane and +2.4% along its normal", "values": {"valence_offset_eV": 3.46, "conduction_offset_eV": -0.02, "work_of_separation_J_per_m2": 1.44, "shortest_distance_across_A": 1.89, "interface_dipole_eV": 1.49, "alignment": "between types I and II, as the two conduction edges are nearly level"}, "standard_errors": {}, "definitions": {"valence_offset_eV": "The film's valence edge less the substrate's.", "conduction_offset_eV": "The film's conduction edge less the substrate's.", "work_of_separation_J_per_m2": "The energy to part the interface into two relaxed slabs, with the film still strained.", "shortest_distance_across_A": "The shortest distance between an atom of the substrate and one of the film.", "interface_dipole_eV": "How far joining raises the film's levels against the substrate's, from where a common vacuum level puts them."}, "search": ["the learned potential PET-MAD, with D3's dispersion, relaxed 32 placings of 2 pairs of endings, and has a work of separation of 1.50 J/m² for this one", "ZrO₂ ends, before relaxing and in one cell of its face, in ZrO₂, ZrO₂ at 1.8 Å", "GaP(100) is made neutral by a partly filled outer plane, and ends, before relaxing and in 2 cells of its face, in Ga, P₂ at 1.4 Å, Ga₂ at 2.7 Å"], "other_endings": ["in the same DFT with GaP ending in P, Ga₂ at 1.4 Å, P₂ at 2.7 Å, which ranks 0.96 J/m² behind: valence offset +3.21 eV, conduction offset −0.27 eV, dipole +1.87 eV and work of separation 0.83 J/m²"], "bonding": "shortest distance across 1.89 Å (Ga–O, the film's atom first); contacts within 1.17 times their covalent radii and 0.7 Å of both atoms' shortest: Ga–O 5.3 per nm² at 1.89–2.00 Å, P–Zr 7.1 per nm² at 2.84–2.96 Å", "structure": {"cell_A": [[0.0, 5.201, 0.0], [-10.788, 0.0, 0.0], [0.0, 0.0, 51.2]], "symbols": "Zr O O Zr O O Zr O O Zr O O Zr O O Zr O O Zr O O Zr O O Zr O O Zr O O Zr O O Zr O O Zr O O Zr O O Zr O O Zr O O Zr O O Zr O O Zr O O Zr O O Zr O O Zr O O Zr O O Zr O O Zr O O Zr O O Zr O O Zr O O Zr O O Zr O O Zr O O Zr O O Zr O O Ga P P Ga Ga P P Ga Ga P P Ga Ga P P Ga Ga P P Ga Ga P P Ga Ga P P Ga Ga P P Ga Ga P P Ga Ga P P Ga Ga P P Ga Ga P P Ga Ga P P Ga Ga P P Ga", "substrate_atoms": 99, "positions_from_the_learned_potential_A": [[-7.19, 2.11, 7.16], [-5.39, 0.98, 6.82], [-5.39, 3.43, 6.88], [-5.39, 4.76, 8.43], [-7.19, 0.75, 8.68], [-7.19, 3.39, 8.72], [-7.19, 2.55, 10.65], [-5.39, 1.6, 10.65], [-5.4, 4.19, 10.49], [-5.39, 0.0, 12.34], [-7.19, 1.04, 12.34], [-7.19, 3.64, 12.34], [-7.19, 2.6, 14.13], [-5.39, 1.56, 14.13], [-5.39, 4.16, 14.13], [-5.39, 0.0, 15.93], [-7.19, 1.04, 15.93], [-7.19, 3.64, 15.93], [-7.19, 2.6, 17.73], [-5.39, 1.56, 17.73], [-5.39, 4.16, 17.73], [-5.39, 0.0, 19.53], [-7.19, 1.04, 19.53], [-7.19, 3.64, 19.53], [-7.14, 2.56, 21.24], [-5.35, 1.52, 21.4], [-5.3, 4.15, 21.32], [-5.36, 5.13, 23.15], [-7.13, 1.1, 23.18], [-7.17, 3.69, 22.92], [-7.26, 2.57, 24.72], [-5.3, 1.61, 25.14], [-6.02, 4.29, 24.95], [-3.6, 2.11, 7.16], [-1.8, 0.98, 6.82], [-1.8, 3.43, 6.88], [-1.8, 4.76, 8.43], [-3.59, 0.75, 8.68], [-3.6, 3.39, 8.72], [-3.59, 2.55, 10.65], [-1.8, 1.6, 10.65], [-1.8, 4.19, 10.49], [-1.8, 0.0, 12.34], [-3.6, 1.04, 12.34], [-3.6, 3.64, 12.34], [-3.6, 2.6, 14.13], [-1.8, 1.56, 14.13], [-1.8, 4.16, 14.13], [-1.8, 0.0, 15.93], [-3.6, 1.04, 15.93], [-3.6, 3.64, 15.93], [-3.6, 2.6, 17.73], [-1.8, 1.56, 17.73], [-1.8, 4.16, 17.73], [-1.8, 0.0, 19.53], [-3.6, 1.04, 19.53], [-3.6, 3.64, 19.53], [-3.59, 2.63, 21.32], [-1.82, 1.58, 21.38], [-1.91, 4.19, 21.36], [-1.72, 0.0, 23.15], [-3.54, 0.98, 23.34], [-3.77, 3.56, 23.27], [-3.39, 2.45, 24.99], [-1.53, 1.43, 24.91], [-1.93, 4.07, 25.05], [-0.0, 2.11, 7.16], [-8.99, 0.98, 6.82], [-8.99, 3.43, 6.88], [-8.99, 4.76, 8.43], [-10.79, 0.75, 8.68], [-0.0, 3.39, 8.72], [-10.78, 2.55, 10.65], [-8.99, 1.6, 10.65], [-8.99, 4.19, 10.49], [-8.99, 0.0, 12.34], [0.0, 1.04, 12.34], [0.0, 3.64, 12.34], [0.0, 2.6, 14.13], [-8.99, 1.56, 14.13], [-8.99, 4.16, 14.13], [-8.99, 0.0, 15.93], [0.0, 1.04, 15.93], [0.0, 3.64, 15.93], [0.0, 2.6, 17.73], [-8.99, 1.56, 17.73], [-8.99, 4.16, 17.73], [-8.99, 0.0, 19.53], [0.0, 1.04, 19.53], [0.0, 3.64, 19.53], [-10.73, 2.57, 21.29], [-8.93, 1.56, 21.3], [-9.1, 4.16, 21.32], [-8.91, 5.16, 23.16], [-10.73, 1.02, 22.99], [-0.12, 3.65, 23.12], [-10.57, 2.61, 24.79], [-9.03, 1.39, 24.8], [-8.89, 3.92, 24.76], [-8.95, 0.07, 44.38], [-10.51, 3.77, 44.21], [-2.02, 1.59, 44.21], [-8.96, 2.68, 42.73], [-0.87, 0.08, 42.75], [-10.3, 1.37, 41.32], [-2.22, 3.99, 41.33], [-3.56, 0.08, 39.94], [-0.87, 2.68, 39.95], [-10.31, 3.98, 38.55], [-2.22, 1.38, 38.55], [-3.56, 2.68, 37.16], [-0.87, 0.08, 37.16], [-10.31, 1.38, 35.77], [-2.22, 3.98, 35.77], [-8.96, 0.08, 34.38], [-0.87, 2.68, 34.38], [-10.31, 3.98, 32.99], [-2.22, 1.38, 32.99], [-3.57, 2.67, 31.63], [-0.82, 0.11, 31.6], [-10.29, 1.35, 30.12], [-2.18, 3.98, 30.32], [-3.58, 0.06, 29.02], [-0.93, 2.69, 28.84], [-10.39, 3.86, 27.3], [-2.56, 1.54, 27.58], [-1.37, 5.14, 26.52], [-3.56, 0.07, 44.38], [-5.11, 3.77, 44.21], [-7.41, 1.59, 44.21], [-3.57, 2.68, 42.73], [-6.26, 0.08, 42.75], [-4.91, 1.37, 41.32], [-7.61, 3.99, 41.33], [-8.96, 0.08, 39.94], [-6.26, 2.68, 39.95], [-4.91, 3.98, 38.55], [-7.61, 1.38, 38.55], [-8.96, 2.68, 37.16], [-6.26, 0.08, 37.16], [-4.91, 1.38, 35.77], [-7.61, 3.98, 35.77], [-3.56, 0.08, 34.38], [-6.26, 2.68, 34.38], [-4.91, 3.98, 32.99], [-7.61, 1.38, 32.99], [-8.95, 2.68, 31.53], [-6.31, 0.06, 31.6], [-4.96, 1.39, 30.3], [-7.62, 4.01, 30.11], [-8.95, 0.09, 28.6], [-6.16, 2.71, 28.79], [-4.56, 3.86, 27.48], [-7.55, 1.54, 27.34], [-5.87, 0.21, 26.47]], "relaxed_positions_A": [[-7.19, 2.11, 7.16], [-5.39, 0.98, 6.82], [-5.39, 3.43, 6.88], [-5.39, 4.76, 8.43], [-7.19, 0.75, 8.68], [-7.19, 3.39, 8.72], [-7.19, 2.55, 10.65], [-5.39, 1.6, 10.65], [-5.4, 4.19, 10.49], [-5.39, 0.0, 12.34], [-7.19, 1.04, 12.34], [-7.19, 3.64, 12.34], [-7.19, 2.6, 14.13], [-5.39, 1.56, 14.13], [-5.39, 4.16, 14.13], [-5.39, 0.0, 15.93], [-7.19, 1.04, 15.93], [-7.19, 3.64, 15.93], [-7.19, 2.6, 17.73], [-5.39, 1.56, 17.73], [-5.39, 4.16, 17.73], [-5.39, 0.0, 19.53], [-7.19, 1.04, 19.53], [-7.19, 3.64, 19.53], [-7.17, 2.57, 21.26], [-5.38, 1.55, 21.34], [-5.3, 4.18, 21.33], [-5.38, 5.16, 23.16], [-7.14, 1.1, 23.18], [-7.17, 3.69, 22.94], [-7.27, 2.56, 24.73], [-5.28, 1.58, 25.13], [-5.97, 4.26, 24.95], [-3.6, 2.11, 7.16], [-1.8, 0.98, 6.82], [-1.8, 3.43, 6.88], [-1.8, 4.76, 8.43], [-3.59, 0.75, 8.68], [-3.6, 3.39, 8.72], [-3.59, 2.55, 10.65], [-1.8, 1.6, 10.65], [-1.8, 4.19, 10.49], [-1.8, 0.0, 12.34], [-3.6, 1.04, 12.34], [-3.6, 3.64, 12.34], [-3.6, 2.6, 14.13], [-1.8, 1.56, 14.13], [-1.8, 4.16, 14.13], [-1.8, 0.0, 15.93], [-3.6, 1.04, 15.93], [-3.6, 3.64, 15.93], [-3.6, 2.6, 17.73], [-1.8, 1.56, 17.73], [-1.8, 4.16, 17.73], [-1.8, 0.0, 19.53], [-3.6, 1.04, 19.53], [-3.6, 3.64, 19.53], [-3.59, 2.64, 21.36], [-1.81, 1.6, 21.35], [-1.89, 4.21, 21.36], [-1.78, 0.04, 23.18], [-3.6, 1.07, 23.21], [-3.67, 3.66, 23.29], [-3.41, 2.53, 25.02], [-1.64, 1.55, 24.75], [-1.82, 4.12, 25.11], [-0.0, 2.11, 7.16], [-8.99, 0.98, 6.82], [-8.99, 3.43, 6.88], [-8.99, 4.76, 8.43], [-10.79, 0.75, 8.68], [-0.0, 3.39, 8.72], [-10.78, 2.55, 10.65], [-8.99, 1.6, 10.65], [-8.99, 4.19, 10.49], [-8.99, 0.0, 12.34], [0.0, 1.04, 12.34], [0.0, 3.64, 12.34], [0.0, 2.6, 14.13], [-8.99, 1.56, 14.13], [-8.99, 4.16, 14.13], [-8.99, 0.0, 15.93], [0.0, 1.04, 15.93], [0.0, 3.64, 15.93], [0.0, 2.6, 17.73], [-8.99, 1.56, 17.73], [-8.99, 4.16, 17.73], [-8.99, 0.0, 19.53], [0.0, 1.04, 19.53], [0.0, 3.64, 19.53], [-10.76, 2.58, 21.3], [-8.95, 1.56, 21.28], [-9.07, 4.16, 21.31], [-8.95, 5.15, 23.17], [-10.74, 1.05, 22.99], [-0.09, 3.69, 23.11], [-10.61, 2.6, 24.77], [-9.04, 1.39, 24.81], [-8.9, 3.91, 24.77], [-8.85, 0.03, 44.4], [-10.4, 3.72, 44.24], [-1.91, 1.55, 44.23], [-8.85, 2.64, 42.75], [-0.76, 0.04, 42.77], [-10.2, 1.32, 41.35], [-2.11, 3.95, 41.35], [-3.46, 0.04, 39.96], [-0.76, 2.64, 39.98], [-10.2, 3.94, 38.58], [-2.11, 1.34, 38.58], [-3.46, 2.64, 37.19], [-0.76, 0.04, 37.19], [-10.2, 1.34, 35.79], [-2.11, 3.94, 35.79], [-8.85, 0.04, 34.4], [-0.76, 2.64, 34.4], [-10.2, 3.94, 33.01], [-2.11, 1.34, 33.01], [-3.46, 2.63, 31.65], [-0.72, 0.06, 31.64], [-10.19, 1.29, 30.17], [-2.08, 3.94, 30.33], [-3.47, 0.03, 29.01], [-0.82, 2.62, 28.89], [-10.25, 3.74, 27.36], [-2.41, 1.5, 27.54], [-1.24, 4.99, 26.69], [-3.45, 0.03, 44.4], [-5.01, 3.72, 44.24], [-7.3, 1.55, 44.23], [-3.46, 2.64, 42.75], [-6.15, 0.04, 42.77], [-4.8, 1.32, 41.35], [-7.51, 3.95, 41.35], [-8.85, 0.04, 39.96], [-6.15, 2.64, 39.98], [-4.81, 3.94, 38.58], [-7.5, 1.34, 38.58], [-8.85, 2.64, 37.19], [-6.15, 0.04, 37.19], [-4.81, 1.34, 35.79], [-7.5, 3.94, 35.79], [-3.46, 0.04, 34.4], [-6.15, 2.64, 34.4], [-4.81, 3.94, 33.01], [-7.5, 1.34, 33.01], [-8.84, 2.64, 31.56], [-6.2, 0.02, 31.62], [-4.85, 1.35, 30.3], [-7.5, 3.96, 30.13], [-8.85, 0.04, 28.66], [-6.07, 2.65, 28.79], [-4.47, 3.84, 27.46], [-7.49, 1.49, 27.35], [-5.81, 0.19, 26.46]], "largest_force_eV_per_A": 0.06}, "run_times": ["structure search with the learned potential PET-MAD and D3 (155 atoms): 426 s on 16 vCPUs (AMD EPYC).", "r²SCAN+rVV10 potentials and edges of a bulk crystal in our DFT code, 2 runs (2 to 6 atoms): 3 to 4 s each on 16 vCPUs (AMD EPYC).", "HSE06 band edges of a bulk crystal in our DFT code, 2 runs (2 to 6 atoms): 6 to 8 s each on 16 vCPUs (AMD EPYC, Intel Xeon).", "r²SCAN+rVV10 relaxation of a slab in our DFT code, 5 runs (56 to 155 atoms): 42 to 1,537 s each on 16 vCPUs (AMD EPYC, Intel Xeon).", "r²SCAN+rVV10 single point of a slab in our DFT code, 5 runs (56 to 155 atoms): 13 to 103 s each on 16 vCPUs (AMD EPYC, Intel Xeon)."]}